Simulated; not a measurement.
{"series": "Single impacts of Ar at 50 eV on α-quartz SiO₂(0001) with 9.7 geminal silanols per nm², after 9.7 exchanges per nm² of OH for F, along the normal", "what_changes": "the aim", "about": "These values are gathered from the members' own records, and the series may have further members that aren't given here. A pair of members is compared in the methods that have both. The methods disagree on it if two put it in opposite orders, each by more than any stated margin, and it's otherwise too close to tell if one is within that margin. Signs are counted likewise. A percentage is null where the mean size is within the margin. Agreement between methods doesn't show that they're right.", "quantities": [{"quantity": "the share of its energy that the projectile takes away, in %", "methods_and_checks": ["Each value is from one trajectory of a neutral atom into a slab at rest, by Born–Oppenheimer dynamics in VASP in the functional that is named. It hasn't been checked against measurements. The periodic cells are small, which can change what leaves and the damage. Such cells were tested against much larger ones with Ar, on a learned potential. Where either cell lost an atom off its top, both lost as many in about 70%. The counts of broken bonds differed by 28% of their mean. Bonds are judged by distance."], "members": [{"member": "a point 0.1 Å from the highest Si atom", "note": "In r²SCAN: The Ar is reflected, and keeps 0.79 eV (1.6% of its energy). Nothing else leaves within 367 fs. Once relaxed, atoms of the slab that have moved by over 1 Å: 1 Si, 2 O and 6 F (the deepest began 0.6 Å beneath the host's top). The furthest move is 4.62 Å. Bonds between its remaining atoms that are broken: 2 Si–F. New ones: 2 Si–F and 2 Si–O (1.65 to 1.74 Å).", "r²SCAN": 1.6}, {"member": "point 1 of an evenly scattered sequence", "note": "In r²SCAN: The Ar is reflected, and keeps 2.34 eV (4.7% of its energy). Nothing else leaves within 459 fs. Once relaxed, atoms of the slab that have moved by over 1 Å: 1 Si, 1 O and 2 F (the deepest began 1.8 Å beneath the host's top). The furthest move is 2.71 Å. Bonds between its remaining atoms that are broken: 1 Si–O. New ones: 2 Si–O (1.79 to 1.90 Å).", "r²SCAN": 4.7}]}, {"quantity": "the projectile's greatest depth beneath the host's highest atom, in Å", "methods_and_checks": ["Each value is from one trajectory of a neutral atom into a slab at rest, by Born–Oppenheimer dynamics in VASP in the functional that is named. It hasn't been checked against measurements."], "members": [{"member": "a point 0.1 Å from the highest Si atom", "r²SCAN": -1.0}, {"member": "point 1 of an evenly scattered sequence", "r²SCAN": 0.72}]}, {"quantity": "the greatest kinetic energy of any of the slab's atoms, in eV", "methods_and_checks": ["Each value is from one trajectory of a neutral atom into a slab at rest, by Born–Oppenheimer dynamics in VASP in the functional that is named. It hasn't been checked against measurements."], "members": [{"member": "a point 0.1 Å from the highest Si atom", "r²SCAN": 18.38}, {"member": "point 1 of an evenly scattered sequence", "r²SCAN": 10.42}]}, {"quantity": "the potential energy at the step with the greatest force on the projectile, in eV", "methods_and_checks": ["Single points in VASP on structures from one r²SCAN trajectory for each member, counted from the slab at rest and the projectile far away. All the methods share those structures, and what an impact leaves is partly chance, so their agreement doesn't make a jump between members a trend. No such energy has been checked against a measurement."], "members": [{"member": "a point 0.1 Å from the highest Si atom", "r²SCAN": 14.89, "r²SCAN+rVV10": 14.72, "PBEsol": 14.29, "RPBE": 15.53}, {"member": "point 1 of an evenly scattered sequence", "r²SCAN": 23.64, "r²SCAN+rVV10": 23.39, "PBEsol": 22.44, "RPBE": 24.41}], "agreement": {"margin": 0.2, "all methods": {"on_each_member's_sign": {"agree": 2, "disagree": 0}, "on_each_pair's_order": {"agree": 1, "disagree": 0}}, "r²SCAN+rVV10 against r²SCAN": {"on_each_member's_sign": {"agree": 2, "disagree": 0}, "on_each_pair's_order": {"agree": 1, "disagree": 0}, "mean_difference": -0.21, "mean_absolute_difference_as_percent_of_the_mean_size": 1.1, "mean_absolute_difference_in_changes_between_members_as_percent_of_their_mean_size": 0.9}, "PBEsol against r²SCAN": {"on_each_member's_sign": {"agree": 2, "disagree": 0}, "on_each_pair's_order": {"agree": 1, "disagree": 0}, "mean_difference": -0.9, "mean_absolute_difference_as_percent_of_the_mean_size": 4.7, "mean_absolute_difference_in_changes_between_members_as_percent_of_their_mean_size": 6.9}, "RPBE against r²SCAN": {"on_each_member's_sign": {"agree": 2, "disagree": 0}, "on_each_pair's_order": {"agree": 1, "disagree": 0}, "mean_difference": 0.705, "mean_absolute_difference_as_percent_of_the_mean_size": 3.7, "mean_absolute_difference_in_changes_between_members_as_percent_of_their_mean_size": 1.5}}}, {"quantity": "the lasting energy of the relaxed slab and of all that left it, in eV", "methods_and_checks": ["Single points in VASP on structures from one r²SCAN trajectory for each member, counted from the slab at rest and the projectile far away. All the methods share those structures, and what an impact leaves is partly chance, so their agreement doesn't make a jump between members a trend. No such energy has been checked against a measurement. The periodic cells are small, which can change what leaves and the damage. Such cells were tested against much larger ones with Ar, on a learned potential. Where either cell lost an atom off its top, both lost as many in about 70%. The counts of broken bonds differed by 28% of their mean. Bonds are judged by distance."], "members": [{"member": "a point 0.1 Å from the highest Si atom", "r²SCAN": 7.91, "r²SCAN+rVV10": 7.87, "PBEsol": 7.14, "RPBE": 7.9}, {"member": "point 1 of an evenly scattered sequence", "r²SCAN": 4.03, "r²SCAN+rVV10": 4.0, "PBEsol": 3.56, "RPBE": 3.75}], "agreement": {"margin": 0.3, "all methods": {"on_each_member's_sign": {"agree": 2, "disagree": 0}, "on_each_pair's_order": {"agree": 1, "disagree": 0}}, "r²SCAN+rVV10 against r²SCAN": {"on_each_member's_sign": {"agree": 2, "disagree": 0}, "on_each_pair's_order": {"agree": 1, "disagree": 0}, "mean_difference": -0.035, "mean_absolute_difference_as_percent_of_the_mean_size": 0.6, "mean_absolute_difference_in_changes_between_members_as_percent_of_their_mean_size": 0.3}, "PBEsol against r²SCAN": {"on_each_member's_sign": {"agree": 2, "disagree": 0}, "on_each_pair's_order": {"agree": 1, "disagree": 0}, "mean_difference": -0.62, "mean_absolute_difference_as_percent_of_the_mean_size": 10.4, "mean_absolute_difference_in_changes_between_members_as_percent_of_their_mean_size": 7.7}, "RPBE against r²SCAN": {"on_each_member's_sign": {"agree": 2, "disagree": 0}, "on_each_pair's_order": {"agree": 1, "disagree": 0}, "mean_difference": -0.145, "mean_absolute_difference_as_percent_of_the_mean_size": 2.4, "mean_absolute_difference_in_changes_between_members_as_percent_of_their_mean_size": 7.0}}}]}